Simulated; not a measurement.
{"formula": "KAcNb6Cl18", "space_group": "R3", "property": "orbital make-up of the electronic states", "method": {"name": "r²SCAN+rVV10, with Löwdin's projections of the states", "program": "our DFT code", "known_error": "In our tests on 61 crystals, our DFT code and VASP agreed within 0.05 eV on a centre and 1 point on a share nine times in ten, but another choice of orbitals often changes a share by 10 to 60% of itself, and typically moves a centre by 0.1 eV, or by 0.3 for an early metal's d and 0.7 for a metal's p."}, "notes": ["Our DFT code projects the states on free atoms' orbitals, made orthogonal by Löwdin's method, and our own script averages over energy, so counts and shares are approximate.", "A shell's centre is the mean energy of the middle 80% of its filled states, over all its element's atoms, and its marks are the means around their 10% and 90% points. Its count includes its share of the bonds, so a formally empty shell has one too.", "Energies are from the valence-band top, and states are counted down to −12 eV, or −17 for K 3p, Ac 6d, Nb 4d and Cl 3p. A shell may have gaps between its marks, so its centre is a mean and needn't be a level. Weight in a distant band can pull a mark far out, and the centre too.", "The shares of the highest filled and the lowest empty state are means over any states that are degenerate with them. Those within 0.3 eV can differ, since a flatter band nearby can outweigh that state.", "The rest of the states lies in shells that aren't named, such as most elements' outer s, or in no orbital, as between the atoms. Most metals' empty p shells aren't projected on, so their neighbours' counts and shares take in part of that weight.", "The d shell of Ac is wide enough to take in part of the neighbours' states, so its weight in the filled states can be too high.", "The f shell of Ac is empty in the free atom, so its count is mixed in from other states, and its weight in the filled states depends much on the projection.", "The values leave out spin–orbit coupling.", "The remaining notes are on the crystal's structure and ground state.", "The gap of a halide in r²SCAN+rVV10 is typically 25 to 35% too narrow, by our tests."], "structure": {"cell": {"a": 9.34, "c": 25.932}, "sites": [["K", "3a", 0, 0, -0.0019], ["Ac", "3a", 0, 0, 0.275], ["Nb", "9b", 0.0291, 0.1927, 0.8224], ["Nb", "9b", 0.171, 0.6971, 0.3978], ["Cl", "9b", 0.0357, 0.2272, 0.6681], ["Cl", "9b", 0.0443, 0.2737, 0.2136], ["Cl", "9b", 0.0714, 0.247, 0.4434], ["Cl", "9b", 0.106, 0.7152, 0.0063], ["Cl", "9b", 0.1416, 0.7015, 0.5522], ["Cl", "9b", 0.1577, 0.7371, 0.7765]], "relaxed_in": "r²SCAN+rVV10", "starting_structure": "a guess, made by putting other elements into another crystal's structure, and relaxing or resizing it with learned potentials"}, "values": {"filled_shells": {"K 3p": {"electrons_per_atom": 6.0, "centre_eV": -14.22, "lower_mark_eV": -14.3, "upper_mark_eV": -14.2}, "Ac 6d": {"electrons_per_atom": 1.5, "centre_eV": null, "lower_mark_eV": null, "upper_mark_eV": -2.9}, "Ac 5f": {"electrons_per_atom": 0.4, "centre_eV": -3.59, "lower_mark_eV": -5.3, "upper_mark_eV": -2.5}, "Nb 4d": {"electrons_per_atom": 3.8, "centre_eV": -3.2, "lower_mark_eV": null, "upper_mark_eV": -0.9}, "Cl 3p": {"electrons_per_atom": 5.3, "centre_eV": -4.36, "lower_mark_eV": -6.0, "upper_mark_eV": -2.9}}, "shares_within_0.3_eV_of_the_valence_band_top_percent": {"Nb 4d": 61, "Cl 3p": 33, "the rest": 6}, "shares_within_0.3_eV_of_the_conduction_band_bottom_percent": {"Nb 4d": 81, "Cl 3p": 15, "the rest": 3}, "shares_of_the_highest_filled_state_percent": {"Nb 4d": 61, "Cl 3p": 34, "the rest": 5}, "shares_of_the_lowest_empty_state_percent": {"Nb 4d": 76, "Cl 3p": 18, "the rest": 5}}, "ground_state": {"method": "r²SCAN+rVV10", "program": "our DFT code", "energy_above_hull_meV_per_atom": 6, "magnetic_order": "none"}, "notes_on_the_results": {"notes": ["Part of Ac 6d lies far down, among the s bands, which pull its lower mark down to −16.0 eV, and can pull its centre too, which comes out at −6.52 eV, so neither is given as a value.", "Part of Nb 4d lies far down, among the s bands, which pull its lower mark down to −8.1 eV, so that isn't given as a value.", "The highest energy at which K 3p holds most of the states is −14.18 eV, and the next band begins 7.55 eV above that."]}, "run_times": {"this_property": ["Our DFT code, r²SCAN+rVV10 single point with density of states (26 atoms, 4×4×4 k-mesh, 7×7×7 k-mesh for the density of states): 2.9 min on 16 vCPUs (Intel Xeon)."]}}